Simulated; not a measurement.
{"property": "how strain changes a point defect's energies", "host": "α-Al2O3", "formula": "Al2O3", "defect": "Ge on a site of Al paired with Si on a site of Al", "symbol": "Ge_Al–Si_Al", "method": "Plane-wave PAW DFT, in a supercell of 190 sites with one k-point away from Γ, Gaussian smearing of 0.01 eV and no symmetry, at 0 K and without vibrations, dispersion or spin–orbit coupling. Each charge starts from its own lowest site, structure and spin, which a search of many sites, rebonded shapes and random moves had found in r²SCAN and HSE06, without strain and with an older build. HSE06 relaxed the atoms to 0.005 eV/Å without strain, and to 0.01 at each strain of the series. DD-r²SCAN and r²SCAN each moved the atoms again, without strain. Each method has its own lattice and elastic constants, and its cutoff's middle is 510 eV in HSE06, 570 eV in DD-r²SCAN and 570 eV in r²SCAN. DD-r²SCAN is a dielectric-dependent global hybrid on r²SCAN, whose 32.2% of exact exchange is the inverse of r²SCAN's optical permittivity. G₀W₀ gives only the slope of the host's gap, on r²SCAN's orbitals and lattice and among 4×4×4 k-points. Each relaxed cell was searched for lower electronic states. A strained one starts from the unstrained structure and magnetic order, so another form may come lower under strain. Dipoles come from the stress less the perfect supercell's, averaged over the defect's own symmetry. Charged formation energies have Kumagai and Oba's correction, with r²SCAN's static permittivity and its slope in the strain. Their dipoles take the band edge's own slope, in place of the program's estimated offset.", "known_error": "Against measurements, and as a share of their mean size, HSE06 missed the volumes of 12 dopants in Si, Ge, GaAs and diamond by 20% on average, the pressure shifts of 16 levels in Si, Ge, GaAs and InP by 19%, and the traceless dipoles of 6 defects in Si and diamond by 26%, with every clear sign right. Most of those levels' shifts are largely the band's own. No other host was checked, and so no oxide or nitride.", "definitions": "Strain and stress are positive in tension. The conventional cell's a lies along x and its b in the plane of x and y, and tensors are listed as xx, yy, zz, yz, xz and xy. The elastic dipole is minus the formation energy's slope in the strain, with the atoms' chemical potentials fixed. The relaxation volume is that energy's slope in the pressure, where 1 Å³ is 6.24 meV/GPa. It's the crystal's change of volume at a fixed number of sites. An atom's listed neighbours are only its nearest, and may leave out bonds that are over about a tenth longer. A charged defect's values depend on where its electrons go, and have the Fermi level tied to the valence band's top unless they name the conduction band. Where a strain splits either edge, dipoles and slopes take its mean, while the series takes the highest valence state and the lowest conduction one. Under biaxial strain the crystal is a film on the named plane with a free face, and under uniaxial stress a bar along the named direction with free sides, both by linear elasticity. Slopes are for the printed orientation under each equivalent plane or direction. The series takes at each sign the one that lowers the energy most, as if the defect could turn. Each charge is oriented and turned by itself, so the difference of two charges' printed slopes needn't be a level's. The values hold only for the printed form and its copies under the host's symmetry. Any form on an unlike site or along an unlike bond wasn't strained, though it can lie close in energy and have slopes of the other sign.", "notes": ["At the charge +2: In the search this pair lay above its separated parts at every Fermi level, so it isn't bound, and would last only while they can't move."], "host_crystal": {"space_group": "R-3c", "a_b_c_Å": {"HSE06": [4.753, 4.753, 12.98], "DD-r²SCAN": [4.719, 4.719, 12.89], "r²SCAN": [4.759, 4.759, 12.996]}, "volume_per_atom_Å3": {"HSE06": 8.46, "DD-r²SCAN": 8.29, "r²SCAN": 8.5}, "bulk_modulus_GPa": {"HSE06": 258, "DD-r²SCAN": 277, "r²SCAN": 255}, "elastic_constants_in_HSE06_GPa": {"C11": 500, "C12": 166, "C13": 121, "C14": 21, "C24": -21, "C33": 503, "C44": 150, "C56": 21, "C66": 167}, "band_gap_eV": {"HSE06": 8.17, "DD-r²SCAN": 10.51, "r²SCAN": 7.15}, "gap_under_pressure_meV_per_GPa": {"HSE06": 51.3, "DD-r²SCAN": 50.2, "r²SCAN": 49.6, "G₀W₀": 56.8}, "dipole_to_add_per_unit_charge_for_the_conduction_band_in_HSE06_eV": [17.6, 17.6, 5.3, 0.0, 0.0, 0.0]}, "states": [{"charge": 2, "net_spin_μB": 0, "structure_in_HSE06": {"point_group_within_0.1_Å": "1", "in_words": "One Ge has 6 O at 1.83 to 1.95 Å, and lies on a site of Al, which in the perfect crystal has 6 neighbours at a mean 1.91 Å. One Si has 6 O at 1.74 to 1.94 Å, and lies on a site of Al, which in the perfect crystal has 6 neighbours at a mean 1.91 Å.", "nearest_atoms_Å": ["Ge 0.00 -1.39 -1.07", "Si 0.00 1.39 1.07", "O 0.70 2.75 1.90", "O -1.55 1.28 1.88", "O 0.83 0.07 1.88", "O 1.62 -1.46 -0.23", "O -0.91 -2.74 -0.23", "O 1.39 1.36 -0.17", "O -0.72 2.57 -0.17", "O -0.73 0.12 -0.20", "O 0.73 -2.62 -2.37", "O -1.46 -1.38 -2.36", "O 0.70 -0.12 -2.37"]}, "Bader_charges_and_volumes_in_HSE06": "Ge +2.59 e and 5.9 Å³; Si +3.30 e and 2.6 Å³; the perfect host's Al +2.59 e and 3.1 Å³; the perfect host's O -1.72 e and 12.0 Å³", "elastic_dipole_eV": {"HSE06": [-6.0, -6.1, 10.4, 0.0, 0.3, 0.0], "DD-r²SCAN": [-6.8, -6.9, 10.1, 0.0, 0.3, 0.0], "r²SCAN": [-5.6, -5.6, 11.1, 0.0, 0.3, 0.0]}, "relaxation_volume_Å3": {"HSE06": -0.1, "DD-r²SCAN": -0.5, "r²SCAN": 0.2}, "relaxation_volume_with_the_Fermi_level_at_the_conduction_band_Å3": {"HSE06": 16.3, "DD-r²SCAN": 15.6, "r²SCAN": 16.1}, "slopes_of_the_formation_energy": {"meV_per_%_of_biaxial_strain": {"(0 0 1)": {"HSE06": 172, "DD-r²SCAN": 185, "r²SCAN": 164}}, "meV_per_%_of_strain_under_uniaxial_stress": {"[1 0 0], [0 1 0]": {"HSE06": 60, "DD-r²SCAN": 65, "r²SCAN": 58}, "[1 1 0]": {"HSE06": 61, "DD-r²SCAN": 66, "r²SCAN": 58}}}}, {"charge": 0, "net_spin_μB": 0, "structure_in_HSE06": {"point_group_within_0.1_Å": "3", "in_words": "One Si has 6 O at 1.81 Å, and lies on a site of Al, which in the perfect crystal has 6 neighbours at a mean 1.91 Å. One Ge has 3 O at 2.04 Å and 3 O at 2.37 Å, and lies 0.38 Å from a site of Al, which in the perfect crystal has 6 neighbours at a mean 1.91 Å. The host's other largest moves are O by 0.33 Å, O by 0.33 Å and O by 0.33 Å.", "nearest_atoms_Å": ["Si 0.00 0.00 -1.46", "Ge 0.00 0.00 1.46", "O 0.77 -1.26 -0.40", "O 1.55 0.10 -2.39", "O -1.47 -0.04 -0.40", "O -0.69 -1.40 -2.39", "O -0.86 1.30 -2.39", "O 0.70 1.29 -0.40", "O -0.89 1.77 1.94", "O -1.09 -1.65 1.94", "O 1.98 -0.12 1.94"]}, "Bader_charges_and_volumes_in_HSE06": "Si +3.30 e and 2.7 Å³; Ge +1.43 e and 11.1 Å³", "elastic_dipole_eV": {"HSE06": [15.6, 15.6, 10.1, 0.0, 0.0, 0.0], "DD-r²SCAN": [16.7, 16.7, 10.0, 0.0, 0.0, 0.0], "r²SCAN": [15.6, 15.6, 10.3, 0.0, 0.0, 0.0]}, "relaxation_volume_Å3": {"HSE06": 8.5, "DD-r²SCAN": 8.3, "r²SCAN": 8.6}, "slopes_of_the_formation_energy": {"meV_per_%_of_biaxial_strain": {"(0 0 1)": {"HSE06": -263, "DD-r²SCAN": -285, "r²SCAN": -263}}, "meV_per_%_of_strain_under_uniaxial_stress": {"[1 0 0], [0 1 0], [1 1 0]": {"HSE06": -92, "DD-r²SCAN": -101, "r²SCAN": -93}}}}, {"charge": -2, "net_spin_μB": 0, "structure_in_HSE06": {"point_group_within_0.1_Å": "3", "in_words": "One Si lies between the sites, with 3 O at 1.63 Å and 1 Ge at 2.21 Å. One Ge lies between the sites, with 3 O at 2.01 Å, 1 Si at 2.21 Å and 1 Al at 2.56 Å. A site of Al, which in the perfect crystal has 6 neighbours at a mean 1.91 Å, is empty, with 6 O at 2.00 to 2.03 Å from its middle. A site of Al, which in the perfect crystal has 6 neighbours at a mean 1.91 Å, is empty, with 6 O at 2.14 to 2.18 Å from its middle. The host's other largest moves are O by 0.34 Å, O by 0.34 Å and O by 0.34 Å.", "nearest_atoms_Å": ["Si 0.00 0.00 0.42", "Ge 0.00 0.00 -1.79", "O 0.73 -1.41 0.79", "O 0.86 1.33 0.79", "O -1.59 0.08 0.79", "O -1.09 1.67 -1.53", "O 1.99 0.11 -1.53", "O -0.90 -1.78 -1.53", "O -0.77 1.64 2.91", "O -1.04 -1.48 2.91", "O 1.80 -0.16 2.91", "Al 0.00 0.00 -4.35"]}, "elastic_dipole_eV": {"HSE06": [47.2, 47.2, 23.1, 0.0, 0.0, 0.0], "DD-r²SCAN": [49.4, 49.4, 23.7, 0.0, 0.0, 0.0], "r²SCAN": [46.7, 46.7, 22.2, 0.0, 0.0, 0.0]}, "relaxation_volume_Å3": {"HSE06": 24.0, "DD-r²SCAN": 23.3, "r²SCAN": 23.8}, "relaxation_volume_with_the_Fermi_level_at_the_conduction_band_Å3": {"HSE06": 7.6, "DD-r²SCAN": 7.2, "r²SCAN": 7.9}, "slopes_of_the_formation_energy": {"meV_per_%_of_biaxial_strain": {"(0 0 1)": {"HSE06": -833, "DD-r²SCAN": -874, "r²SCAN": -829}}, "meV_per_%_of_strain_under_uniaxial_stress": {"[1 0 0], [0 1 0], [1 1 0]": {"HSE06": -292, "DD-r²SCAN": -308, "r²SCAN": -292}}}}], "levels": [{"transition": "(+2/0)", "notes": ["These charges' lowest forms are different centres, on unlike sites, along unlike axes or with their parts exchanged. So this level and its shifts hold only if the defect can move from one to the other."], "above_the_valence_band_eV": {"HSE06": 5.16, "DD-r²SCAN": 6.56, "r²SCAN": 4.32}, "growth_of_its_distance_from_the_valence_band_meV_per_GPa": {"HSE06": 27, "DD-r²SCAN": 27, "r²SCAN": 26}, "growth_of_its_distance_from_the_conduction_band_meV_per_GPa": {"HSE06": 24, "DD-r²SCAN": 23, "r²SCAN": 23}}, {"transition": "(0/-2)", "above_the_valence_band_eV": {"HSE06": 6.68, "DD-r²SCAN": 7.87, "r²SCAN": 5.85}, "growth_of_its_distance_from_the_valence_band_meV_per_GPa": {"HSE06": 48, "DD-r²SCAN": 47, "r²SCAN": 48}, "growth_of_its_distance_from_the_conduction_band_meV_per_GPa": {"HSE06": 3, "DD-r²SCAN": 3, "r²SCAN": 2}}], "agreement_of_the_methods": "Each of the defect's volumes and slopes has 3 methods. Of the 14 that aren't close to zero, they agree on every sign, and their range is a median 6% of the largest size. They agree on the order of the charges' volumes.", "series_in_HSE06": {"hydrostatic_pressure": {"volume_change_%": [-1.5, 0.0, 1.5], "pressure_GPa": [3.99, 0.0, -3.74], "band_gap_eV": [8.369, 8.17, 7.973], "charge_+2": {"change_in_formation_energy_meV": [1, 0, 1], "the_same_at_the_conduction_band_meV": [399, 0, -393], "mean_distance_from_Ge_to_its_6_nearest_O_Å": [1.888, 1.896, 1.903], "mean_distance_from_Si_to_its_6_nearest_O_Å": [1.81, 1.817, 1.824]}, "charge_0": {"change_in_formation_energy_meV": [206, 0, -204], "mean_distance_from_Si_to_its_6_nearest_O_Å": [1.807, 1.815, 1.822], "mean_distance_from_Ge_to_its_3_nearest_O_Å": [2.028, 2.038, 2.048]}, "charge_-2": {"change_in_formation_energy_meV": [577, 0, -576], "mean_distance_from_Si_to_its_3_nearest_O_Å": [1.625, 1.629, 1.633], "mean_distance_from_Ge_to_its_3_nearest_O_Å": [1.997, 2.007, 2.016]}, "(+2/0)_between_different_centres_above_the_valence_band_eV": [5.258, 5.155, 5.053], "(0/-2)_above_the_valence_band_eV": [6.863, 6.678, 6.491]}, "biaxial_strain_on_(0 0 1)": {"strain_%": [-2.0, -1.0, 0.0, 1.0, 2.0], "stress_GPa": [-13.01, -6.29, 0.0, 5.88, 11.37], "volume_change_per_unit_strain": 1.52, "band_gap_eV": [8.594, 8.408, 8.17, 7.843, 7.519], "rise_of_the_valence_top_beyond_its_mean_slope_meV": [222, 88, 0, -2, -6], "charge_+2": {"change_in_formation_energy_meV": [106, 7, 0, 168, 332], "the_same_at_the_conduction_band_meV": [954, 483, 0, -486, -970], "mean_distance_from_Ge_to_its_6_nearest_O_Å": [1.879, 1.888, 1.896, 1.904, 1.912], "mean_distance_from_Si_to_its_6_nearest_O_Å": [1.802, 1.81, 1.817, 1.825, 1.832]}, "charge_0": {"change_in_formation_energy_meV": [506, 260, 0, -264, -528], "mean_distance_from_Si_to_its_6_nearest_O_Å": [1.797, 1.806, 1.815, 1.823, 1.832], "mean_distance_from_Ge_to_its_3_nearest_O_Å": [1.991, 2.017, 2.038, 2.056, 2.075]}, "charge_-2": {"change_in_formation_energy_meV": [1202, 652, 0, -828, -1656], "mean_distance_from_Si_to_its_3_nearest_O_Å": [1.616, 1.623, 1.629, 1.635, 1.642], "mean_distance_from_Ge_to_its_3_nearest_O_Å": [1.98, 1.993, 2.007, 2.021, 2.035]}, "(+2/0)_between_different_centres_above_the_valence_band_eV": [5.355, 5.282, 5.155, 4.939, 4.725], "(0/-2)_above_the_valence_band_eV": [7.026, 6.873, 6.678, 6.396, 6.114]}, "uniaxial_stress_along_[1 0 0]_unless_another_is_named": {"strain_%": [-1.0, 0.0, 1.0], "stress_GPa": [-4.3, 0.0, 4.23], "volume_change_per_unit_strain": 0.53, "band_gap_eV": [8.242, 8.17, 8.053], "rise_of_the_valence_top_beyond_its_mean_slope_meV": [40, 0, 0], "charge_+2": {"direction": ["[1 1 0]", null, "[1 0 0]"], "change_in_formation_energy_meV": [19, 0, 58], "the_same_at_the_conduction_band_meV": [163, 0, -176], "mean_distance_from_Ge_to_its_6_nearest_O_Å": [1.893, 1.896, 1.898], "mean_distance_from_Si_to_its_6_nearest_O_Å": [1.814, 1.817, 1.819]}, "charge_0": {"change_in_formation_energy_meV": [87, 0, -97], "mean_distance_from_Si_to_its_6_nearest_O_Å": [1.812, 1.815, 1.818], "mean_distance_from_Ge_to_its_3_nearest_O_Å": [2.031, 2.038, 2.044]}, "charge_-2": {"change_in_formation_energy_meV": [206, 0, -295], "mean_distance_from_Si_to_its_3_nearest_O_Å": [1.627, 1.629, 1.631], "mean_distance_from_Ge_to_its_3_nearest_O_Å": [2.002, 2.007, 2.012]}, "(+2/0)_between_different_centres_above_the_valence_band_eV": [5.19, 5.155, 5.077], "(0/-2)_above_the_valence_band_eV": [6.737, 6.678, 6.579]}}, "run_times": ["HSE06 relaxation and search for lower states of the perfect supercell, in the DFT code (190 atoms): 35 s on one H200.", "HSE06 relaxation and search for lower states, in the DFT code, 3 runs (190 atoms): 26 to 28 s each on one H100.", "HSE06 relaxations and searches for lower states under strain of the perfect supercell, in the DFT code (190 atoms): 43 s on one H100.", "HSE06 relaxations and searches for lower states under strain of the perfect supercell, in the DFT code, 3 runs (190 atoms): 38 to 74 s each on one H200.", "HSE06 relaxations and searches for lower states under strain, in the DFT code, 3 runs (190 atoms): 149 to 194 s each on one H100.", "DD-r²SCAN relaxation and search for lower states of the perfect supercell, in the DFT code (190 atoms): 36 s on one H200.", "DD-r²SCAN relaxation and search for lower states, in the DFT code, 3 runs (190 atoms): 37 to 47 s each on one H100.", "r²SCAN relaxation and search for lower states of the perfect supercell, in the DFT code (190 atoms): 118 s on 8 vCPUs (AMD EPYC).", "r²SCAN relaxation and search for lower states, in the DFT code, 3 runs (190 atoms): 134 to 180 s each on 8 vCPUs (AMD EPYC 9755)."]}